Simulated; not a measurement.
{"series": "Adsorption of compounds of Mo on Si(100)-(2×1), with one NH₂ and one H on each dimer, and every NH₂ on the same side of the row", "what_changes": "the ligands", "about": "These values are gathered from the members' own records, and the series may have further members that aren't given here. A pair of members is compared in the methods that have both. The methods disagree on it if two put it in opposite orders, each by more than any stated margin, and it's otherwise too close to tell if one is within that margin. Signs are counted likewise. A percentage is null where the mean size is within the margin. Agreement between methods doesn't show that they're right.", "quantities": [{"quantity": "adsorption energy, in eV", "methods_and_checks": ["Plane-wave PAW DFT, with one adsorbate in a periodic slab's cell. A learned potential proposed the poses, r²SCAN+rVV10 relaxed the best, and the other functionals took its lowest structure, which they relaxed again on metals and left as it was elsewhere, so another form may be lower in them. Each value is for the lowest structure found in which the adsorbate stays whole, counted from the clean slab and the free adsorbate, and is negative for binding. A member that reacted in every start, or in effect in its lowest structure, is missing. Reactions weren't searched for and no barrier was calculated, so a member with no remark on a lower product may be only metastable too. Members can also differ in their cell, as each one's coverage shows, and unlike surfaces in their slab's thickness and in how fully they're ended."], "members": [{"member": "MoO2Cl2", "note": "0.8 per nm²; Mo bonded to the surface's N at 2.35 Å; the search also met a lower product of a reaction, at -2.43 eV in r²SCAN+rVV10; its class is unchecked against measurements", "r²SCAN+rVV10": -1.23, "rev-vdW-DF2": -1.08, "RPBE-D3": -1.02, "HSE06-D3": -1.35, "ωB97M-V": -1.29}, {"member": "MoCl5", "note": "0.8 per nm²; Cl bonded to the surface's Si at 2.12 Å, hydrogen-bonded, with 1 Mo–Cl bond much stretched, in effect a substitution, in which an H of the slab has moved from Si to N; its class is unchecked against measurements; its own record has a doubt", "r²SCAN+rVV10": -2.34, "rev-vdW-DF2": -1.76, "RPBE-D3": -1.91, "HSE06-D3": -3.11, "ωB97M-V": -3.22}, {"member": "Mo(CO)6", "note": "0.8 per nm²; no bond to the surface, reaching below the outermost atoms; its class is unchecked against measurements", "r²SCAN+rVV10": -0.49, "rev-vdW-DF2": -0.41, "RPBE-D3": -0.43, "HSE06-D3": -0.6, "ωB97M-V": -0.59}], "agreement": {"margin": 0.05, "all methods": {"on_each_member's_sign": {"agree": 3, "disagree": 0}, "on_each_pair's_order": {"agree": 3, "disagree": 0}}, "rev-vdW-DF2 against r²SCAN+rVV10": {"on_each_member's_sign": {"agree": 3, "disagree": 0}, "on_each_pair's_order": {"agree": 3, "disagree": 0}, "mean_difference": 0.27, "mean_absolute_difference_as_percent_of_the_mean_size": 20.0, "mean_absolute_difference_in_changes_between_members_as_percent_of_their_mean_size": 27.0}, "RPBE-D3 against r²SCAN+rVV10": {"on_each_member's_sign": {"agree": 3, "disagree": 0}, "on_each_pair's_order": {"agree": 3, "disagree": 0}, "mean_difference": 0.233, "mean_absolute_difference_as_percent_of_the_mean_size": 17.2, "mean_absolute_difference_in_changes_between_members_as_percent_of_their_mean_size": 20.0}, "HSE06-D3 against r²SCAN+rVV10": {"on_each_member's_sign": {"agree": 3, "disagree": 0}, "on_each_pair's_order": {"agree": 3, "disagree": 0}, "mean_difference": -0.333, "mean_absolute_difference_as_percent_of_the_mean_size": 24.6, "mean_absolute_difference_in_changes_between_members_as_percent_of_their_mean_size": 35.7}, "ωB97M-V against r²SCAN+rVV10": {"on_each_member's_sign": {"agree": 3, "disagree": 0}, "on_each_pair's_order": {"agree": 3, "disagree": 0}, "mean_difference": -0.347, "mean_absolute_difference_as_percent_of_the_mean_size": 25.6, "mean_absolute_difference_in_changes_between_members_as_percent_of_their_mean_size": 44.3}}}]}